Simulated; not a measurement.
{"material": "I4/mmm Sr₂TiO₄(001) on F-43m InP(100)", "family": "junctions of semiconductors and insulators", "design": {"substrate": "InP", "film": "Sr2TiO4", "fit": 1}, "method": "One abrupt interface between two stoichiometric slabs in vacuum, at 0 K, with the film strained to the substrate. Indices are on the axes of each space group's standard setting. Each crystal was relaxed beforehand in r²SCAN+rVV10 in VASP. The learned potential PET-MAD ranked its faces and endings, and with D3 chose the arrangement, and but for magnetic metals and some other magnets set the film's thinning and inner displacements and each slab's far face, which DFT holds as they are. r²SCAN+rVV10 in our DFT code (PAW, 480 eV, dipole correction) relaxed up to 6 Å on each side of the interface, and the same atoms of each slab alone, for up to three pairs of endings. The values are those of the pair with the highest work of separation less the cost of its two cuts, which is the potential's less what the bare slabs gain in DFT. Band edges are those of the unstrained bulk crystals in HSE06, plus any spin–orbit shift from r²SCAN in VASP, lined up by the atoms' potentials in each slab's middle, and followed to the interface along any field there.", "check_against_measurements": {"summary": "The valence offsets were compared with published measurements on 103 pairs, whatever face was measured, and the conduction offsets on 40, many of them derived from measured gaps. They were 0.91 and 0.93 eV off (root mean square). Half of the valence offsets were within 0.38 eV, but 19 missed by over 1 eV, and the worst by 3.9 eV. Sorted afterwards, those with a face that is said to be made neutral by a partly filled plane, or with a warning of a field, did no better than predicting no change, and those with a gap of over 6 eV were about 1.2 eV off. The work and the dipole are unchecked. About a fifth of the library was added after this comparison: most of its magnets, ordered alloys and semimetals, every crystal of over 24 atoms, and those with Pr, Nd or a noble gas.", "properties": {"valence offset": {"bar": "missed, with a mean error in a change of 0.92 eV, against a bar of 0.35 and 1.76 for predicting no change", "least_change_taken_as_resolved": "0.95 eV"}, "conduction offset": {"bar": "missed, with a mean error in a change of 0.70 eV, against a bar of 0.35 and 1.42 for predicting no change", "least_change_taken_as_resolved": "0.95 eV"}}}, "known_limit": "Our DFT code often warns that a k-mesh, which is shifted off Γ, lacks the crystal's symmetry. For 107 bulk crystals with that warning, the HSE06 gaps were within 0.1 eV of VASP's. Its effect on the slabs is untested.", "warnings": ["Nothing tests how far the two crystals would react in time, or whether this interface could be grown. Other faces, endings or oxygen contents can give very different values."], "caution": "Some of these results are doubtful; see the notes after them.", "substrate": {"formula": "InP", "space_group": "F-43m", "lattice_lengths_A": [5.886, 5.886, 5.886], "face": "(100)", "cells_in_the_ending": 2, "outer_planes_before_relaxing": "In, P₂ at 1.5 Å, In₂ at 2.9 Å", "on_the_relaxed_bare_face": "each element's outermost atom lies at a depth of 0.0 Å for In and 0.3 Å for P", "hse06_gap_eV": 1.38, "r2scan_rvv10_gap_without_spin_orbit_coupling_eV": 1.06, "spin_orbit_coupling_included": true, "bare_ionisation_energy_eV": 5.14, "bare_electron_affinity_eV": 3.76}, "film": {"formula": "Sr2TiO4", "space_group": "I4/mmm", "lattice_lengths_A": [3.881, 3.881, 12.579], "face": "(001)", "cells_in_the_ending": 1, "outer_planes_before_relaxing": "SrO, TiO₂ at 2.0 Å", "on_the_relaxed_bare_face": "each element's outermost atom lies at a depth of 0.0 Å for O, 0.1 Å for Sr and 2.0 Å for Ti", "note": "The lattice lengths are the unstrained crystal's, and the bare levels the strained film's.", "hse06_gap_eV": 3.53, "r2scan_rvv10_gap_without_spin_orbit_coupling_eV": 2.43, "spin_orbit_coupling_included": true, "bare_ionisation_energy_eV": 4.6, "bare_electron_affinity_eV": 1.06}, "fit": "5 cells of Sr₂TiO₄(001) on 4 of InP(100), with [120] along [01-1], in 69.3 Å² and 169 atoms; the film is strained by −4.1% and −4.1% in the plane and +3.0% along its normal", "values": {"valence_offset_eV": -2.32, "conduction_offset_eV": -0.17, "work_of_separation_J_per_m2": 0.88, "shortest_distance_across_A": 2.14, "interface_dipole_eV": -2.87, "alignment": "staggered (type II), with the lower conduction edge in Sr₂TiO₄ and the higher valence edge in InP"}, "standard_errors": {}, "definitions": {"valence_offset_eV": "The film's valence edge less the substrate's.", "conduction_offset_eV": "The film's conduction edge less the substrate's.", "work_of_separation_J_per_m2": "The energy to part the interface into two relaxed slabs, with the film still strained.", "shortest_distance_across_A": "The shortest distance between an atom of the substrate and one of the film.", "interface_dipole_eV": "How far joining raises the film's levels against the substrate's, from where a common vacuum level puts them."}, "search": ["the learned potential PET-MAD, with D3's dispersion, relaxed 32 placings of 2 pairs of endings, and has a work of separation of 0.89 J/m² for this one", "InP(100) is made neutral by a partly filled outer plane, and ends, before relaxing and in 2 cells of its face, in In, P₂ at 1.5 Å, In₂ at 2.9 Å", "Sr₂TiO₄ ends, before relaxing and in one cell of its face, in SrO, TiO₂ at 2.0 Å"], "other_endings": ["in the same DFT with InP ending in P, In₂ at 1.5 Å, P₂ at 2.9 Å, which ranks 0.33 J/m² behind: valence offset −1.55 eV, conduction offset +0.60 eV, dipole −3.55 eV and work of separation 0.89 J/m², with a bare ionisation energy of 6.59 eV for InP and O–P nearest across (its joined cell's furthest atom, of P, moved 1.12 Å; less sure, for a field in a slab, states deep in a bare slab's gap and the start of a reaction or of mixing)"], "bonding": "shortest distance across 2.14 Å (O–In, the film's atom first); contacts within 1.17 times their covalent radii and 0.7 Å of both atoms' shortest: O–In 2.9 per nm² at 2.14 Å, Sr–P 2.9 per nm² at 3.18 Å", "structure": {"cell_A": [[0.0, 8.324, 0.0], [-8.324, 0.0, 0.0], [0.0, 0.0, 56.0]], "symbols": "In P P In In P P In In P P In In P P In In P P In In P P In In P P In In P P In In P P In In P P In In P P In In P P In In P P In In P P In In P P In In P P In O Sr Ti O O Sr O O Sr Ti O O Sr O O Sr Ti O O Sr O O Sr Ti O O Sr O O Sr Ti O O Sr O O Sr Ti O O Sr O O Sr Ti O O Sr O O Sr Ti O O Sr O O Sr Ti O O Sr O O Sr Ti O O Sr O O Sr Ti O O Sr O O Sr Ti O O Sr O O Sr Ti O O Sr O O Sr Ti O O Sr O O Sr Ti O O Sr O", "substrate_atoms": 64, "positions_from_the_learned_potential_A": [[-0.0, 0.0, 7.45], [-8.32, 5.95, 7.66], [-8.32, 2.39, 7.66], [-6.24, 2.08, 9.21], [-2.08, 2.08, 9.22], [-2.09, 4.16, 10.7], [-6.24, 4.16, 10.7], [-0.0, 0.0, 12.17], [0.0, 4.16, 12.17], [-0.0, 6.24, 13.64], [0.0, 2.08, 13.64], [-6.24, 2.08, 15.11], [-2.08, 2.08, 15.11], [-2.08, 4.16, 16.58], [-6.24, 4.16, 16.58], [-0.0, 0.0, 18.05], [0.0, 4.16, 18.05], [-0.0, 6.24, 19.52], [0.0, 2.08, 19.52], [-6.24, 2.08, 20.99], [-2.08, 2.08, 20.99], [-2.08, 4.16, 22.47], [-6.24, 4.16, 22.47], [-0.0, 0.0, 23.94], [0.0, 4.16, 23.94], [-8.29, 6.23, 25.44], [-8.28, 2.09, 25.35], [-6.24, 2.08, 26.88], [-6.24, 6.24, 27.03], [-2.47, 4.09, 28.3], [-6.15, 4.07, 28.52], [-0.19, 3.54, 29.0], [-4.16, 4.17, 7.45], [-4.16, 1.78, 7.66], [-4.16, 6.55, 7.66], [-2.08, 6.24, 9.21], [-6.25, 6.24, 9.22], [-6.25, 8.32, 10.7], [-2.07, 8.32, 10.7], [-4.16, 4.16, 12.17], [-4.16, 0.0, 12.17], [-4.16, 2.08, 13.64], [-4.16, 6.24, 13.64], [-2.08, 6.24, 15.11], [-6.24, 6.24, 15.11], [-6.24, 0.0, 16.58], [-2.08, 0.0, 16.58], [-4.16, 4.16, 18.05], [-4.16, 0.0, 18.05], [-4.16, 2.08, 19.52], [-4.16, 6.24, 19.52], [-2.08, 6.24, 20.99], [-6.24, 6.24, 20.99], [-6.24, 0.0, 22.47], [-2.08, 0.0, 22.47], [-4.16, 4.16, 23.94], [-4.16, 0.0, 23.94], [-4.2, 2.07, 25.35], [-4.19, 6.25, 25.44], [-2.08, 6.24, 26.89], [-2.08, 2.08, 26.71], [-6.32, 0.09, 28.52], [-1.67, 0.06, 28.29], [-3.95, 0.58, 29.0], [-0.38, 2.88, 48.55], [-6.2, 2.05, 48.42], [-0.38, 2.88, 46.55], [-7.88, 1.21, 46.54], [-7.04, 3.71, 46.53], [-6.2, 2.05, 44.61], [-0.38, 2.88, 44.49], [-6.2, 2.05, 42.1], [-0.38, 2.88, 41.98], [-6.2, 2.05, 40.06], [-7.04, 3.71, 40.06], [-7.87, 1.22, 40.06], [-0.38, 2.88, 38.14], [-6.2, 2.05, 38.02], [-0.46, 2.84, 35.58], [-6.2, 2.05, 35.48], [-0.42, 2.87, 33.74], [-7.9, 1.24, 33.46], [-7.09, 3.69, 33.51], [-6.21, 2.06, 31.47], [-3.8, 1.18, 31.04], [-5.38, 4.55, 48.55], [-2.87, 3.72, 48.42], [-5.37, 4.55, 46.55], [-4.55, 2.88, 46.54], [-3.71, 5.38, 46.53], [-2.87, 3.72, 44.61], [-5.38, 4.55, 44.49], [-2.87, 3.72, 42.1], [-5.37, 4.55, 41.98], [-2.87, 3.72, 40.06], [-3.71, 5.38, 40.06], [-4.54, 2.88, 40.06], [-5.37, 4.55, 38.14], [-2.87, 3.72, 38.02], [-5.39, 4.48, 35.65], [-2.92, 3.85, 35.5], [-5.37, 4.54, 33.49], [-4.51, 2.86, 33.48], [-3.72, 5.41, 33.65], [-2.9, 3.68, 31.44], [-0.31, 2.92, 31.03], [-7.04, 7.88, 48.55], [-4.54, 7.05, 48.42], [-7.04, 7.88, 46.55], [-6.21, 6.21, 46.54], [-5.37, 0.38, 46.53], [-4.54, 7.05, 44.61], [-7.04, 7.88, 44.49], [-4.54, 7.05, 42.1], [-7.04, 7.88, 41.98], [-4.54, 7.05, 40.06], [-5.37, 0.39, 40.06], [-6.2, 6.21, 40.06], [-7.04, 7.88, 38.14], [-4.54, 7.04, 38.02], [-7.02, 7.96, 35.65], [-4.56, 6.99, 35.48], [-7.04, 7.89, 33.49], [-6.21, 6.21, 33.67], [-5.33, 0.41, 33.51], [-4.58, 7.05, 31.65], [-2.04, 6.22, 31.57], [-3.71, 1.22, 48.55], [-1.21, 0.39, 48.42], [-3.71, 1.22, 46.55], [-2.88, 7.87, 46.54], [-2.04, 2.05, 46.53], [-1.21, 0.39, 44.61], [-3.71, 1.22, 44.49], [-1.21, 0.39, 42.1], [-3.71, 1.22, 41.98], [-1.21, 0.39, 40.06], [-2.04, 2.05, 40.06], [-2.87, 7.88, 40.06], [-3.71, 1.22, 38.14], [-1.21, 0.39, 38.02], [-3.63, 1.26, 35.58], [-1.16, 0.25, 35.51], [-3.67, 1.23, 33.73], [-2.87, 7.91, 33.47], [-2.05, 2.05, 33.23], [-1.19, 0.44, 31.42], [-7.06, 7.79, 31.64], [-2.05, 6.21, 48.55], [-7.87, 5.38, 48.42], [-2.04, 6.21, 46.55], [-1.22, 4.54, 46.54], [-0.38, 7.04, 46.53], [-7.87, 5.38, 44.61], [-2.05, 6.21, 44.49], [-7.87, 5.38, 42.1], [-2.04, 6.21, 41.98], [-7.87, 5.38, 40.06], [-0.38, 7.04, 40.06], [-1.21, 4.55, 40.06], [-2.04, 6.21, 38.14], [-7.87, 5.38, 38.02], [-2.04, 6.21, 35.67], [-7.85, 5.45, 35.48], [-2.04, 6.21, 33.41], [-1.23, 4.51, 33.47], [-0.37, 7.01, 33.65], [-7.83, 5.38, 31.64], [-5.35, 4.63, 31.64]], "relaxed_positions_A": [[-0.0, 0.0, 7.45], [-8.32, 5.95, 7.66], [-8.32, 2.39, 7.66], [-6.24, 2.08, 9.21], [-2.08, 2.08, 9.22], [-2.09, 4.16, 10.7], [-6.24, 4.16, 10.7], [0.0, 0.0, 12.17], [0.0, 4.16, 12.17], [0.0, 6.24, 13.64], [0.0, 2.08, 13.64], [-6.24, 2.08, 15.11], [-2.08, 2.08, 15.11], [-2.08, 4.16, 16.58], [-6.24, 4.16, 16.58], [0.0, 0.0, 18.05], [0.0, 4.16, 18.05], [0.0, 6.24, 19.52], [0.0, 2.08, 19.52], [-6.24, 2.08, 20.99], [-2.08, 2.08, 20.99], [-2.08, 4.16, 22.47], [-6.24, 4.16, 22.47], [0.0, 0.0, 23.94], [0.0, 4.16, 23.94], [-8.3, 6.23, 25.46], [-8.28, 2.09, 25.36], [-6.24, 2.08, 26.88], [-6.24, 6.24, 27.04], [-2.49, 4.08, 28.34], [-6.14, 4.07, 28.54], [-0.2, 3.5, 29.02], [-4.16, 4.17, 7.45], [-4.16, 1.78, 7.66], [-4.16, 6.55, 7.66], [-2.08, 6.24, 9.21], [-6.25, 6.24, 9.22], [-6.25, 8.32, 10.7], [-2.07, 8.32, 10.7], [-4.16, 4.16, 12.17], [-4.16, 0.0, 12.17], [-4.16, 2.08, 13.64], [-4.16, 6.24, 13.64], [-2.08, 6.24, 15.11], [-6.24, 6.24, 15.11], [-6.24, 0.0, 16.58], [-2.08, 0.0, 16.58], [-4.16, 4.16, 18.05], [-4.16, 0.0, 18.05], [-4.16, 2.08, 19.52], [-4.16, 6.24, 19.52], [-2.08, 6.24, 20.99], [-6.24, 6.24, 20.99], [-6.24, 0.0, 22.47], [-2.08, 0.0, 22.47], [-4.16, 4.16, 23.94], [-4.16, 0.0, 23.94], [-4.19, 2.07, 25.36], [-4.19, 6.25, 25.46], [-2.08, 6.23, 26.92], [-2.08, 2.08, 26.73], [-6.33, 0.1, 28.54], [-1.66, 0.07, 28.33], [-3.95, 0.64, 29.02], [-0.39, 2.88, 48.56], [-6.21, 2.06, 48.44], [-0.39, 2.89, 46.56], [-7.88, 1.22, 46.55], [-7.05, 3.72, 46.55], [-6.21, 2.06, 44.63], [-0.39, 2.89, 44.51], [-6.21, 2.05, 42.12], [-0.39, 2.89, 41.99], [-6.21, 2.05, 40.07], [-7.05, 3.72, 40.07], [-7.88, 1.22, 40.08], [-0.39, 2.89, 38.16], [-6.21, 2.05, 38.03], [-0.46, 2.85, 35.62], [-6.21, 2.05, 35.5], [-0.42, 2.87, 33.76], [-7.9, 1.24, 33.51], [-7.09, 3.7, 33.53], [-6.22, 2.06, 31.49], [-3.8, 1.2, 31.08], [-5.38, 4.55, 48.56], [-2.88, 3.72, 48.44], [-5.38, 4.55, 46.56], [-4.56, 2.88, 46.55], [-3.72, 5.38, 46.55], [-2.88, 3.72, 44.63], [-5.38, 4.55, 44.51], [-2.88, 3.72, 42.12], [-5.38, 4.55, 41.99], [-2.88, 3.72, 40.07], [-3.72, 5.38, 40.07], [-4.55, 2.89, 40.08], [-5.38, 4.55, 38.16], [-2.88, 3.72, 38.03], [-5.4, 4.48, 35.69], [-2.93, 3.86, 35.52], [-5.38, 4.54, 33.51], [-4.52, 2.87, 33.52], [-3.72, 5.41, 33.66], [-2.9, 3.68, 31.47], [-0.31, 2.92, 31.07], [-7.05, 7.88, 48.56], [-4.55, 7.05, 48.44], [-7.05, 7.88, 46.56], [-6.22, 6.21, 46.55], [-5.38, 0.39, 46.55], [-4.55, 7.05, 44.63], [-7.05, 7.88, 44.51], [-4.55, 7.05, 42.12], [-7.04, 7.88, 41.99], [-4.55, 7.05, 40.07], [-5.38, 0.39, 40.07], [-6.21, 6.22, 40.08], [-7.04, 7.88, 38.16], [-4.55, 7.05, 38.03], [-7.03, 7.95, 35.69], [-4.57, 6.99, 35.5], [-7.04, 7.89, 33.5], [-6.21, 6.22, 33.69], [-5.34, 0.41, 33.54], [-4.58, 7.05, 31.64], [-2.05, 6.22, 31.58], [-3.72, 1.22, 48.56], [-1.22, 0.39, 48.44], [-3.72, 1.22, 46.56], [-2.89, 7.88, 46.55], [-2.05, 2.05, 46.55], [-1.22, 0.39, 44.63], [-3.72, 1.22, 44.51], [-1.22, 0.39, 42.12], [-3.72, 1.22, 41.99], [-1.22, 0.39, 40.07], [-2.05, 2.05, 40.07], [-2.88, 7.88, 40.08], [-3.71, 1.22, 38.16], [-1.22, 0.39, 38.03], [-3.64, 1.26, 35.62], [-1.17, 0.25, 35.52], [-3.68, 1.24, 33.76], [-2.87, 7.92, 33.5], [-2.05, 2.05, 33.29], [-1.2, 0.44, 31.46], [-7.06, 7.79, 31.66], [-2.06, 6.21, 48.56], [-7.88, 5.39, 48.44], [-2.05, 6.22, 46.56], [-1.23, 4.55, 46.55], [-0.39, 7.05, 46.55], [-7.88, 5.38, 44.63], [-2.05, 6.21, 44.51], [-7.88, 5.38, 42.12], [-2.05, 6.22, 41.99], [-7.88, 5.38, 40.07], [-0.39, 7.05, 40.07], [-1.22, 4.55, 40.08], [-2.05, 6.22, 38.16], [-7.88, 5.38, 38.03], [-2.05, 6.22, 35.71], [-7.86, 5.44, 35.5], [-2.05, 6.22, 33.42], [-1.23, 4.52, 33.51], [-0.38, 7.02, 33.67], [-7.84, 5.38, 31.64], [-5.36, 4.63, 31.66]], "largest_force_eV_per_A": 0.01}, "notes_on_the_results": {"warnings": ["InP's bare levels, and so the dipole, are those of its partly filled plane, and may be far from a real surface's. So may the line-up, where the crystals hardly bond.", "In the slab of Sr₂TiO₄, the elements' potentials have shifted from the bulk's by amounts that differ by 0.47 eV, and their mean places its edges.", "The crystals have begun to react or mix, and the values include that. These atoms have lost at least half of their shortest bonds to their own crystal, and are bonded to the other: 2 O of Sr₂TiO₄ (from Ti to In)."]}, "run_times": ["structure search with the learned potential PET-MAD and D3 (169 atoms): 349 s on 16 vCPUs (AMD EPYC).", "r²SCAN+rVV10 potentials and edges of a bulk crystal in our DFT code, 2 runs (2 to 7 atoms): 4 to 13 s each on 16 vCPUs (AMD EPYC, Intel Xeon).", "HSE06 band edges of a bulk crystal in our DFT code, 2 runs (2 to 7 atoms): 5 to 19 s each on 16 vCPUs (AMD EPYC, Intel Xeon).", "r²SCAN+rVV10 relaxation of a slab in our DFT code, 6 runs (64 to 169 atoms): 43 to 2,217 s each on 16 vCPUs (AMD EPYC).", "r²SCAN+rVV10 single point of a slab in our DFT code, 2 runs (169 atoms): 280 to 370 s each on 60 vCPUs (AMD EPYC).", "r²SCAN+rVV10 single point of a slab in our DFT code, 3 runs (64 to 105 atoms): 62 to 84 s each on 16 vCPUs (AMD EPYC, Intel Xeon)."]}